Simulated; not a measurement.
{"formula": "CsZr2Br9", "space_group": "P2/c", "property": "Bader charges", "method": {"name": "r²SCAN+rVV10, with Bader's analysis of the density", "program": "our DFT code", "known_error": "In our tests on over 100 crystals, our DFT code's and VASP's mean charges of an element differed by 0.01 e in the median, and by about 0.3 e at most, in perchlorates, where our DFT code's match a calculation with all the electrons."}, "notes": ["Sites are numbered by element in the order of the structure's list, and are given only where an element's atoms differ by 0.05 e or more.", "A Bader charge is not an oxidation state: in a salt it's usually smaller, and in an alloy it also counts how the atoms share the space.", "Our own script averages the atoms' charges, and gives any maximum of the density on a bond between two like atoms of a non-metal or metalloid to those atoms.", "The remaining notes are on the crystal's structure and ground state.", "The gap of a halide in r²SCAN+rVV10 is typically 25 to 35% too narrow, by our tests."], "structure": {"cell": {"a": 9.958, "b": 6.674, "c": 13.033, "beta": 112.6}, "sites": [["Cs", "2e", 0, 0.0903, 0.25], ["Zr", "4g", 0.3236, 0.2487, 0.6298], ["Br", "2f", 0.5, 0.4478, 0.25], ["Br", "4g", 0.1039, 0.4036, 0.6528], ["Br", "4g", 0.2026, 0.0836, 0.0527], ["Br", "4g", 0.2969, 0.4091, 0.4489], ["Br", "4g", 0.4097, 0.0906, 0.8437]], "relaxed_in": "r²SCAN+rVV10", "starting_structure": "a guess, made by putting other elements into another crystal's structure, and relaxing or resizing it with learned potentials"}, "values": {"mean_charges_e": {"Cs": 0.87, "Zr": 2.24, "Br": -0.6}, "charges_of_unlike_sites_e": {"Br1": -0.61, "Br2": -0.59, "Br3": -0.59, "Br4": -0.55, "Br5": -0.64}, "mean_basin_volumes_Å3": {"Cs": 38.7, "Zr": 12.8, "Br": 37.2}}, "ground_state": {"method": "r²SCAN+rVV10", "program": "our DFT code", "energy_above_hull_meV_per_atom": 1, "magnetic_order": "none"}, "run_times": {"this_property": ["Our DFT code, r²SCAN+rVV10 single point with Bader charges (24 atoms, 50 k-points): 32 s on 16 vCPUs (Intel Xeon)."]}}